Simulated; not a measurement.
{"material": "amorphous Si₅₈Mg₂₂Ta₂₀ oxynitride with 23% N", "family": "silicate, aluminate and oxynitride glasses", "design": {"Al": 0, "Mg": 22, "Sr": 0, "La": 0, "Y": 0, "Sc": 0, "Ta": 20, "Ti": 0, "nitrogen": 23}, "nominal_atomic_percent": {"Si": 21.59, "Mg": 8.19, "Ta": 7.45, "O": 48.33, "N": 14.44}, "method": "One small cell of this glass, which a learned potential quenched from the melt. r²SCAN in the DFT code relaxed the atoms without spin, in a cell whose volume the potential had set, and HSE06 was run on the result. A gap lies between a cell's highest filled and lowest empty levels at Γ, so tail and defect states count. The formation energy is from the elements' crystals and O₂ and N₂ molecules, with no correction. The quench is many orders of magnitude faster than any real melt's, and the glass has no hydrogen or pores, so a deposited film may be denser or lighter. This composition may crystallise, unmix or lose nitrogen when it is really melted.", "check_against_measurements": "None of these values has been checked against measurements.", "atoms_in_the_cell": {"Mg": 7, "N": 12, "O": 40, "Si": 18, "Ta": 6}, "shows_crystalline_order": false, "formation_energy_ev_per_atom": -2.437, "r2scan_gap_ev": 2.688, "hse06_gap_ev": 3.622, "relaxation": {"converged": true, "steps": 8, "energy_change_ev": -0.19, "largest_force_left_ev_per_angstrom": 0.042}, "structure_from_the_learned_potential": {"cubic_cell_side_angstrom": 10.374, "positions_angstrom": {"Mg": [[9.168, 1.797, 8.927], [4.769, 8.102, 0.029], [1.682, 1.422, 3.92], [5.979, 10.083, 8.299], [0.413, 2.559, 1.475], [3.767, 1.903, 1.865], [4.58, 6.731, 5.651]], "N": [[7.737, 1.329, 2.911], [3.099, 1.914, 10.295], [7.336, 5.551, 2.483], [3.065, 5.581, 6.984], [9.268, 1.63, 6.676], [4.465, 8.204, 2.103], [0.838, 6.379, 8.84], [9.08, 3.592, 1.633], [8.515, 6.698, 7.769], [4.945, 1.446, 8.217], [8.102, 0.001, 8.538], [3.623, 6.584, 9.554]], "O": [[3.78, 8.28, 4.902], [4.48, 3.395, 6.413], [2.275, 3.588, 5.116], [2.276, 8.042, 7.128], [1.431, 8.085, 3.125], [2.067, 4.385, 10.239], [9.824, 6.276, 2.337], [6.907, 8.794, 6.769], [1.909, 0.207, 5.363], [5.638, 10.13, 3.574], [7.067, 8.093, 3.307], [2.153, 3.156, 7.837], [10.107, 9.294, 6.937], [8.871, 5.735, 10.356], [5.921, 5.951, 4.488], [0.465, 2.369, 9.791], [6.535, 9.412, 1.071], [6.646, 8.164, 9.281], [4.896, 4.305, 8.726], [8.966, 9.937, 4.538], [2.296, 0.367, 8.282], [5.197, 2.254, 3.521], [4.066, 4.592, 3.256], [0.059, 1.208, 2.935], [5.577, 6.594, 7.472], [6.905, 1.129, 5.497], [6.909, 3.21, 7.582], [0.429, 6.388, 6.2], [2.972, 0.355, 2.836], [9.385, 8.234, 9.88], [8.438, 6.642, 4.984], [1.689, 6.669, 1.052], [8.156, 1.41, 0.28], [9.125, 9.711, 1.707], [4.358, 9.752, 9.536], [2.109, 2.965, 2.627], [1.63, 5.514, 3.463], [7.166, 3.599, 4.517], [9.112, 4.454, 6.297], [6.39, 3.223, 1.528]], "Si": [[9.201, 6.075, 6.291], [9.108, 0.276, 3.058], [6.366, 1.17, 3.916], [7.852, 2.427, 1.555], [1.604, 6.562, 7.301], [6.98, 7.513, 7.824], [9.523, 6.738, 9.238], [2.93, 3.874, 6.601], [3.688, 0.805, 9.158], [1.976, 2.922, 9.498], [0.997, 6.645, 2.492], [5.943, 8.924, 2.505], [8.778, 5.244, 1.566], [5.29, 2.991, 7.807], [4.327, 5.769, 8.301], [2.528, 4.207, 3.587], [2.1, 6.009, 10.026], [7.29, 6.603, 3.831]], "Ta": [[5.962, 4.217, 3.179], [3.158, 8.913, 3.305], [8.143, 9.622, 0.0], [8.471, 10.226, 6.462], [1.54, 9.744, 6.917], [8.008, 2.941, 6.099]]}}, "structure_relaxed_by_dft": {"cubic_cell_side_angstrom": 10.374, "positions_angstrom": {"Mg": [[9.126, 1.782, 8.951], [4.686, 8.115, 0.058], [1.693, 1.377, 3.884], [5.956, 10.084, 8.32], [0.425, 2.508, 1.443], [3.747, 1.892, 1.835], [4.613, 6.807, 5.655]], "N": [[7.751, 1.339, 2.923], [3.064, 1.895, 10.268], [7.355, 5.541, 2.471], [3.073, 5.575, 6.98], [9.229, 1.657, 6.737], [4.459, 8.214, 2.125], [0.837, 6.388, 8.828], [9.118, 3.579, 1.638], [8.516, 6.723, 7.773], [4.936, 1.44, 8.216], [8.079, 10.351, 8.555], [3.611, 6.588, 9.551]], "O": [[3.835, 8.373, 4.941], [4.508, 3.403, 6.407], [2.301, 3.58, 5.102], [2.272, 8.024, 7.093], [1.457, 8.068, 3.141], [2.038, 4.381, 10.196], [9.838, 6.268, 2.357], [6.871, 8.795, 6.791], [1.877, 0.094, 5.284], [5.643, 10.124, 3.597], [7.095, 8.101, 3.268], [2.178, 3.148, 7.809], [10.099, 9.339, 6.988], [8.912, 5.725, 10.358], [5.915, 5.976, 4.463], [0.441, 2.374, 9.748], [6.496, 9.482, 1.072], [6.661, 8.145, 9.335], [4.877, 4.298, 8.733], [8.963, 9.977, 4.577], [2.299, 0.381, 8.204], [5.223, 2.261, 3.518], [4.07, 4.581, 3.195], [0.069, 1.174, 2.917], [5.575, 6.605, 7.496], [6.915, 1.167, 5.512], [6.91, 3.186, 7.621], [0.421, 6.381, 6.185], [3.017, 0.364, 2.837], [9.392, 8.235, 9.891], [8.423, 6.652, 4.986], [1.682, 6.66, 1.043], [8.153, 1.408, 0.3], [9.097, 9.704, 1.721], [4.321, 9.739, 9.51], [2.112, 2.942, 2.626], [1.653, 5.495, 3.454], [7.19, 3.607, 4.5], [9.071, 4.473, 6.33], [6.426, 3.256, 1.543]], "Si": [[9.188, 6.09, 6.293], [9.109, 0.271, 3.072], [6.378, 1.166, 3.915], [7.877, 2.434, 1.57], [1.6, 6.548, 7.292], [6.979, 7.536, 7.851], [9.53, 6.741, 9.245], [2.957, 3.868, 6.581], [3.671, 0.799, 9.138], [1.953, 2.91, 9.468], [1.014, 6.646, 2.501], [5.942, 8.941, 2.512], [8.809, 5.222, 1.572], [5.28, 2.984, 7.819], [4.326, 5.767, 8.314], [2.546, 4.184, 3.565], [2.092, 6.0, 10.018], [7.29, 6.605, 3.805]], "Ta": [[5.976, 4.208, 3.192], [3.171, 8.927, 3.332], [8.126, 9.588, 0.016], [8.463, 10.264, 6.5], [1.543, 9.722, 6.881], [7.981, 2.947, 6.119]]}}, "run_times": ["a learned potential's quench at 7 K/ps in LAMMPS, 4 melts to a run, 4 runs (400 to 403 atoms): 3,202 to 3,856 s each on 4 vCPUs (AMD EPYC).", "a learned potential's quench of 6 small cells in LAMMPS (83 atoms): 223 s on 4 vCPUs (AMD EPYC).", "r²SCAN relaxation, 6 runs (81 to 83 atoms): 45 to 80 s each on 16 vCPUs (Intel Xeon).", "r²SCAN single point, 6 runs (81 to 83 atoms): 7 to 13 s each on 16 vCPUs (Intel Xeon).", "HSE06 single point, 6 runs (81 to 83 atoms): 16 to 41 s each on 16 vCPUs (Intel Xeon)."]}